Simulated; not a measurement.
{"film": "amorphous In–Ga–Zn oxide (In:Ga:Zn = 2:2:1)", "defect": "an added N₂ molecule", "series": "N₂ molecules in amorphous In–Ga–Zn oxide (In:Ga:Zn = 2:2:1), from site to site", "method": "Plane-wave PAW DFT in our DFT code, at the one k-point (¼, ¼, ¼) and at the film's own fixed lattice. r²SCAN found the structures, with the middle of a smooth cutoff at 330 eV in the searches and then at 540 eV. HSE06, DD-PBE0 and HISS are single points at those structures, at 510 eV. DD-PBE0 has 1/ε∞ = 0.278 of exact exchange, by the film's calculated ε∞, and HISS is a double range-separated hybrid. An even number of electrons was relaxed without spin, and then tested for a lower magnetic state in r²SCAN, but not in the hybrids. \"HSE06, relaxed\" is no single point, but has each structure converged again in HSE06. At each charge DFT relaxed starting structures about the site. Where a first round of those gave a form of the wanted sort, with an even number of electrons, a learned potential proposed more. The lowest form of that sort was taken, which needn't be the lowest in the cell. Where hops were searched, it then settled, step by step, into any lower minimum that it reaches with its charge kept, either over less than 0.2 eV or, if that minimum is no hop away, by a way no higher than its lowest hop. The film wasn't annealed about it. Only whole, neutral N₂ was searched. The first starts lay within about 3.5 Å of the chosen O, and were followed wherever they relaxed to. No dispersion correction was added, which would lower a molecule's energy in the film. Its turning and rattling are treated as harmonic vibrations, which is crude in a wide void. A hop moves the defect by over 1.5 Å, or changes which anions are bonded to each other. It keeps its charge all the way, and in r²SCAN has a barrier back of at least 0.15 eV. Ways on which the charge leaves for a band weren't aimed at, and don't count. A hop may only cross the void that it's in, and leaving that can take several times as much, so the lowest doesn't show how mobile it is. It starts beside its cell's widest void, so the barriers to leaving that are probably higher than those between narrower places. A hop's barrier is r²SCAN's highest saddle over the start, with no zero-point energy or correction for images. Where it has several, those within 0.1 eV of that one were tested too, and some lower ones, as where its prefactor is large. Its rate adds the waiting time over any of them that lengthens the wait by a quarter or more in some method. An untested one may still be the slowest. A rate is along that one way, and counts no time in any minimum but the start. A hop's end may fall further. A single hop may be undone, so these aren't the activation energies of diffusion. Climbing-image nudged elastic bands (NEBs) ran towards the likeliest neighbouring minima. A saddle was sought at each hump, and any that converged was relaxed down both sides, until saddles, or NEBs with no hump, joined the two ends, or a few rounds had run. The lowest hops found are given, with each sort of end in turn. Rates are from harmonic transition-state theory with quantum modes and no thermal expansion, times Skodje and Truhlar's tunnelling factor for a parabolic barrier. A prefactor is one saddle's rate divided by exp(−barrier/kT), so it includes the zero-point energy, which the barrier leaves out. Every method's rate has r²SCAN's prefactor, in which any other mode within 15 cm⁻¹ of zero counts as 15. The modes are the whole cell's, at the lower cutoff. Structures and charges are r²SCAN's. A way that was still unjoined after a few rounds of NEBs was dropped, unless those put it under every joined hop, in which case more were run. In, Ga and Zn count as bonded to O, F or N within 2.65, 2.35 and 2.5 Å, and to Cl within 0.35 more. Two anions are bonded within 2.1 Å, or 2.3 with Cl. A metal's count of O leaves out an added O₂. Its bond to O is broken or made if it passes that length by 0.15 Å on both sides.", "film's_making": "The film is modelled by 8 cubic, periodic and stoichiometric cells of 168 atoms, with no surface and no hydrogen of their own. A learned potential cooled each from a melt, at 10 K/ps from 1,900 to 700 K, at no pressure. r²SCAN relaxed the cells to zero pressure, though a cube keeps a shear stress of about 1 GPa, and aged them: it put a vacancy (neutral, and +2) or a proton at each O, or a hydride beside each metal atom, relaxed, undid that and relaxed again, and kept any form that was over 0.04 eV lower with no O–O or metal–metal bond. A wider search can still find lower ones. A sputtered or ALD film isn't made so, and its structure may differ.", "known_errors": "At 14 sites of seven such defects in two compositions, r²SCAN's search was repeated with about twice the starts and paths. Two, of F and Cl in an O's place, found lower starts and hadn't ended. Of the others' 14 lowest barriers, eight stayed within 0.05 eV, and six fell, by 3 to 23%, so a lower hop is often missed. Converged again in cells four times as large, in r²SCAN at the lower cutoff, 13 barriers moved by 0.06 eV (root mean square; 4% of their mean), and one of them by about 20%. Another, which moves 26 atoms, didn't converge there. At the same structures, 94 r²SCAN barriers, none of them O₂'s, differed in VASP by 0.05 eV (root mean square; 4% of their mean), and the oxide ion's by 9%. Against the RPA at the same structures, 131 barriers of F, Cl, N₂ and the oxide ion differed by 8% in r²SCAN, 4% in HSE06, 5% in DD-PBE0 and 14% in HISS (root mean squares, over their mean of 1.3 eV). These defects' prefactors weren't tested, and nor was the harmonic approximation.", "lab_check": "We know of no measured barrier or rate that is surely this defect's, so these values are unchecked.", "cell": {"atoms": "In28 Ga28 Zn14 O98", "side_Å": 12.92, "film's_density_g/cm³": 5.88}, "site": "cell 1, site 76, an O that was chosen beside its cell's widest void", "charges": [{"charge": "0", "start": {"it_is": "an N₂ molecule", "bonds": ["N–N at 1.097 Å"], "its_anions": [{"atom": "N", "its_metals_(and_how_many_O_each_has)": "none", "Bader_charge_e": 0.0}, {"atom": "N", "its_metals_(and_how_many_O_each_has)": "none", "Bader_charge_e": -0.1}]}, "search": "12 relaxations at neighbouring places, 15 NEBs and 11 saddles, some of which may be the same", "hops": [{"hop": "N₂ moves to another place", "its_move_Å": 4.87, "saddles_on_the_way": 5, "film's_change": {"furthest_move": "N by 4.99 Å", "move_over_0.5_Å": "2 N, 2 Zn and 3 O", "bonds_broken": "1 In–O and 3 Zn–O", "bonds_made": "1 In–O and 4 Zn–O"}, "saddle": {"its_unstable_mode_moves_most": "N", "bonds": ["N–N at 1.097 Å"], "its_anions": [{"atom": "N", "its_metals_(and_how_many_O_each_has)": "none", "Bader_charge_e": 0.01}, {"atom": "N", "its_metals_(and_how_many_O_each_has)": "none", "Bader_charge_e": -0.09}], "atoms_within_3.5_Å_of_the_moving_N_xyz": "N 0.00 0.00 0.00; N 0.99 -0.45 0.13; Ga 0.05 2.21 1.19; O 0.22 0.90 2.48; O 0.20 -2.63 -0.57; O 1.78 0.57 -1.97; O -0.87 2.58 -0.41; O -1.77 -1.47 1.61; Ga -0.41 -2.61 1.11; In 0.85 2.55 -1.67; O 1.77 2.66 0.39; O -0.59 -0.33 -3.20; O 0.89 -2.20 2.36; Zn -2.97 -1.57 0.16", "imaginary_wavenumber_cm⁻¹": 82}, "end": {"it_is": "an N₂ molecule", "bonds": ["N–N at 1.097 Å"], "its_anions": [{"atom": "N", "its_metals_(and_how_many_O_each_has)": "none", "Bader_charge_e": -0.04}, {"atom": "N", "its_metals_(and_how_many_O_each_has)": "none", "Bader_charge_e": -0.07}]}, "end_over_the_start_eV": {"r²SCAN": 0.48, "HSE06": 0.51, "DD-PBE0": 0.52, "HISS": 0.55, "HSE06, relaxed": 0.49}, "barrier_eV": {"r²SCAN": 1.57, "HSE06": 1.63, "DD-PBE0": 1.64, "HISS": 1.77, "HSE06, relaxed": 1.61}, "barrier's_range_across_methods": {"eV": 0.21, "percent_of_their_mean": 13}, "zero-point_change_eV": 0.01, "other_saddles_that_slow_it": [{"over_r²SCAN's_highest_eV": {"r²SCAN": -0.03, "HSE06": -0.01, "DD-PBE0": 0.0, "HISS": 0.02}, "imaginary_wavenumber_cm⁻¹": 109, "zero-point_change_eV": -0.01, "prefactor_THz": {"100 °C": 21.0, "250 °C": 20.0, "400 °C": 20.0}}], "rates": {"100 °C": {"prefactor_THz": 5.8, "log10_of_the_rate_per_second": {"r²SCAN": -8.4, "HSE06": -9.3, "DD-PBE0": -9.5, "HISS": -11.3, "HSE06, relaxed": -9.0}, "range_in_decades": 2.9}, "250 °C": {"prefactor_THz": 6.1, "log10_of_the_rate_per_second": {"r²SCAN": -2.4, "HSE06": -3.0, "DD-PBE0": -3.2, "HISS": -4.4, "HSE06, relaxed": -2.8}, "range_in_decades": 2.1}, "400 °C": {"prefactor_THz": 6.3, "log10_of_the_rate_per_second": {"r²SCAN": 1.0, "HSE06": 0.5, "DD-PBE0": 0.4, "HISS": -0.6, "HSE06, relaxed": 0.7}, "range_in_decades": 1.6}}, "notes": ["Its rates count the other saddle given too, while the barrier and the prefactor beside them are those of r²SCAN's highest alone. A height over it is from single points at both saddles, as the search left them, with spin tested only at a narrow gap. Relaxed HSE06 takes HSE06's."]}], "barriers_of_the_other_hops_that_were_found,_in_r²SCAN_at_the_lower_cutoff_eV": [1.78]}], "note_on_the_runs": "A run of rough relaxations has up to four, with the time of all and the steps of the longest.", "run_times": ["rough r²SCAN relaxations of a search, in our DFT code, 3 runs (170 atoms): 676 to 1,018 s each on 4 vCPUs (AMD EPYC).", "rough r²SCAN bands, with their saddles and descents, in our DFT code, 15 runs (170 atoms): 218 to 5,067 s each on 4 vCPUs (AMD EPYC, Intel Xeon).", "r²SCAN saddle search and single point, in our DFT code (170 atoms): 234 s on 8 vCPUs (AMD EPYC).", "single points in HSE06, DD-PBE0, HISS, with the search for lower states, in our DFT code, 2 runs (170 atoms): 47 to 60 s each on one H100.", "HSE06 saddle search and single point, in our DFT code (170 atoms): 43 s on one H100.", "r²SCAN relaxation and single point, in our DFT code (170 atoms): 189 s on 8 vCPUs (AMD EPYC).", "HSE06 relaxation and single point, in our DFT code (170 atoms): 28 s on one H100.", "the whole cell's rough r²SCAN force constants, by finite differences, in our DFT code, 3 runs (170 atoms): 223 to 319 s each on one H100.", "single points in r²SCAN, HSE06, DD-PBE0, HISS, with the search for lower states, in our DFT code, 3 runs (170 atoms): 71 to 137 s each on one H100."]}